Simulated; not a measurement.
{"series": "Thermal ALD from Ni(iPr-dad)2 and Al(C2H5)3", "what_changes": "the film or its face", "about": "These values are gathered from the members' own records, and the series may have further members that aren't given here. A pair of members is compared in the methods that have both. The methods disagree on it if two put it in opposite orders, each by more than any stated margin, and it's otherwise too close to tell if one is within that margin. Signs are counted likewise. A percentage is null where the mean size is within the margin. Agreement between methods doesn't show that they're right.", "quantities": [{"quantity": "the lowest temperature at which one dose of the precursor by itself leaves a C atom a nm² in broken ligands, in K", "methods_and_checks": ["Our own mean-field simulations of thermal ALD on one face of the film, every 25 °C from 50 to 650 °C, with rate constants from plane-wave DFT: rev-vdW-DF2's structures and vibrations, and each functional's single points. Doses are 10 Pa of the precursor for 2 s and 100 Pa of each co-reactant for 10 s. optB88-vdW is close kin to rev-vdW-DF2, and RPBE has no dispersion, which can give a molecule a false barrier to landing. The model has only the film's own surface and buries free carbon only where a quantity says so, so it can miss the decomposition that ends a real window. It assumes that by-products never return, so that an uphill cycle can run, that a dose of Si or B limits itself, and that just one layer of a compound film can react in a cycle, and mixes freely. It also assumes that H and a co-reactant's own species don't crowd the precursor's, though in DFT's layers they do. Many windows rest on that, so a note gives rev-vdW-DF2's value with shared crowding where it differs. Each cycle has its own list of steps, whose choice can change a carbon-bearing precursor's growth hundreds of times, and decide whether there is any. A full layer can jam, since a step's products need their whole size in it, which can give a false lack of growth. Growth can be very sensitive to those sizes: making one residue 7% smaller cut one cycle's a hundredfold, and giving fragments that differ only in H their own sizes, in place of one, moved some onsets by over 200 K, in several functionals alike. Growth counts as the film's where it's near its composition, the precursor doesn't go on depositing with its residues, and no one foreign solid stays favoured, with over one atom a nm² of its foreign elements on the face, through all the doses (in unlimited growth, the precursor's) of the last cycle, or of most of the last ones where they swing. One usually is after some dose, so a real film may be impure. Growth doesn't count as self-limited where a longer dose of the precursor, or of a co-reactant with Al or Zn, was found to raise the deposit steeply, to several layers. All four functionals put every checked deposition from a halide, a carbonyl or RuO4 too far uphill, by about half of its enthalpy's mean size, so a lack of growth, or etching, may be false even where they agree. This model missed our pass mark against published processes (70% of each outcome right, and temperatures within 50 K, better than guessing their median and 75% in order). So did an earlier version, whose cases guided its changes. It ran at its own doses, on flat faces, and is fitted to no case, but wasn't built blind to any. Growth counted, self-limited or not, at any temperature that the paper tried, unless one foreign solid stayed favoured. The figures are rev-vdW-DF2's. Its new cases are too few for a pass. Of 6 processes that grew the metal, it grew it in 3, but all of those are just old cases with one more dose. In 6 that grew an oxide or a nitride, it grew no metal, but nothing else either. For 7 precursors, its temperatures of decomposition were a mean 219 K from the published ones (42% of the absolute temperature; +162 K with its sign), or 120 K (23%; +40 K) if their carbon can become graphite, against 85 K for guessing their median. Many of the published ones are only upper bounds, and one is disputed. On the old cases, which are no test of the changes, it grew the metal in 19 of the 24 that did (RPBE in 4, and rev-vdW-DF2 in 2 if every adsorbate crowds every other), and wrongly in 3 of the 11 that didn't. It was off by 78 K (16%; +58 K) in 18 lowest reported temperatures of growth, against 47 K for guessing, and by 267 K (50%; +255 K) in 8 of decomposition, or 126 K (24%; +37 K) with graphite, against 86 K. Temperatures outside 50 to 650 °C count as those ends, and without graphite 9 of the 15 precursors didn't decompose below 650 °C. Most of the processes that grew the metal burn the ligands of Ru, Rh or Ir, and none confirms the model's growth from a chloride, or of a silicide or an aluminide. The model also missed our pass mark on published processes for Co, Cu, Ni, Pt, W and four nitrides, with no silicide or aluminide among them. They were listed beforehand, but the model was then changed after runs on closely related cycles, and a few weren't calculated. In rev-vdW-DF2 it grew the metal in 13 of 15 that did (7 if every adsorbate crowds every other, and 4 in RPBE), though two of those were only a Cu precursor's own decomposition. The count stayed at 13 until more of nitrogen's steps were added, which made it 14, but that came after these results had been seen, so the gain is no test. It grew the metal in just 2 of 12 more that had been set aside as poorer tests. It grew a conducting nitride in 2 of 10 that did, and only from 450 °C. Of 28 that gave an oxide, another nitride or nothing, it wrongly grew the conductor in 11 (4 with that crowding), and nothing in 14. With O₂ or O₃ as the only co-reactant, all 12 processes of Co, Cu, Ni and W really gave oxides, but it gave the metal in 7. It was off by a mean 122 K (23% of the absolute temperature; +89 K with its sign) in 11 lowest reported temperatures of growth, most of all on the nitrides, against 79 K for guessing their median. In 11 temperatures of decomposition, many only bounds and none on Cu or Ni, it was off by 264 K (51%; +264 K), or 135 K (26%; +84 K) with graphite, against 66 K. Those figures count as 650 °C the 2 that didn't grow below that, and the 7 that didn't decompose (1 with graphite)."], "members": [{"member": "NiAl(100)", "note": "None up to 923 K in RPBE. Perhaps lower in rev-vdW-DF2, r²SCAN+rVV10 and optB88-vdW. The precursor's carbon has no sink in the model's main runs, so any that stays shuts the face, and limits the growth by assumption. A lack of deposition by the precursor alone, or a window's upper end, is therefore no sign that it's stable. In the other limit, if its carbon can also become graphite with no barrier, which may be too easy, the precursor alone still stops up to 650 °C in rev-vdW-DF2. Other residues, or fragments that don't reach bare C, can still shut the face, so that is no sign of stability either.", "rev-vdW-DF2": 323.0, "r²SCAN+rVV10": 323.0, "optB88-vdW": 323.0}, {"member": "NiAl(110)", "note": "None up to 923 K in RPBE. Perhaps lower in rev-vdW-DF2, r²SCAN+rVV10 and optB88-vdW. The precursor's carbon has no sink in the model's main runs, so any that stays shuts the face, and limits the growth by assumption. A lack of deposition by the precursor alone, or a window's upper end, is therefore no sign that it's stable. In the other limit, if its carbon can also become graphite with no barrier, which may be too easy, the precursor alone first goes on depositing at 500 °C in rev-vdW-DF2. Only bare C atoms and chains become graphite, so any other fragments can jam the face, and delay that by over 100 K.", "rev-vdW-DF2": 323.0, "r²SCAN+rVV10": 323.0, "optB88-vdW": 323.0}, {"member": "Ni₂Al₃(10-11)", "note": "None up to 923 K in RPBE. Perhaps lower in optB88-vdW. As the precursor lands, a ligand already lets go of much of its hold on the metal, so its binding includes that, and its first barriers aren't those of the whole molecule. Whether a search finds such a form is partly chance, and can make similar precursors' binding differ by over 2 eV. The precursor's carbon has no sink in the model's main runs, so any that stays shuts the face, and limits the growth by assumption. A lack of deposition by the precursor alone, or a window's upper end, is therefore no sign that it's stable. In the other limit, if its carbon can also become graphite with no barrier, which may be too easy, the precursor alone still stops up to 650 °C in rev-vdW-DF2. Other residues, or fragments that don't reach bare C, can still shut the face, so that is no sign of stability either.", "rev-vdW-DF2": 348.0, "r²SCAN+rVV10": 348.0, "optB88-vdW": 323.0}], "agreement": {"margin": 25.0, "all methods": {"on_each_member's_sign": {"agree": 3, "disagree": 0}, "on_each_pair's_order": {"agree": 0, "disagree": 0, "too_close_to_tell": 3}}, "r²SCAN+rVV10 against rev-vdW-DF2": {"on_each_member's_sign": {"agree": 3, "disagree": 0}, "on_each_pair's_order": {"agree": 0, "disagree": 0, "too_close_to_tell": 3}, "mean_difference": 0.0, "mean_absolute_difference_as_percent_of_the_mean_size": 0.0, "mean_absolute_difference_in_changes_between_members_as_percent_of_their_mean_size": null}, "optB88-vdW against rev-vdW-DF2": {"on_each_member's_sign": {"agree": 3, "disagree": 0}, "on_each_pair's_order": {"agree": 0, "disagree": 0, "too_close_to_tell": 3}, "mean_difference": -8.33, "mean_absolute_difference_as_percent_of_the_mean_size": 2.5, "mean_absolute_difference_in_changes_between_members_as_percent_of_their_mean_size": null}}}, {"quantity": "the width of the film's window of self-limited growth up to 400 °C, in K (25 for each temperature in it)", "methods_and_checks": ["Our own mean-field simulations of thermal ALD on one face of the film, every 25 °C from 50 to 650 °C, with rate constants from plane-wave DFT: rev-vdW-DF2's structures and vibrations, and each functional's single points. Doses are 10 Pa of the precursor for 2 s and 100 Pa of each co-reactant for 10 s. optB88-vdW is close kin to rev-vdW-DF2, and RPBE has no dispersion, which can give a molecule a false barrier to landing. The model has only the film's own surface and buries free carbon only where a quantity says so, so it can miss the decomposition that ends a real window. It assumes that by-products never return, so that an uphill cycle can run, that a dose of Si or B limits itself, and that just one layer of a compound film can react in a cycle, and mixes freely. It also assumes that H and a co-reactant's own species don't crowd the precursor's, though in DFT's layers they do. Many windows rest on that, so a note gives rev-vdW-DF2's value with shared crowding where it differs. Each cycle has its own list of steps, whose choice can change a carbon-bearing precursor's growth hundreds of times, and decide whether there is any. A full layer can jam, since a step's products need their whole size in it, which can give a false lack of growth. Growth can be very sensitive to those sizes: making one residue 7% smaller cut one cycle's a hundredfold, and giving fragments that differ only in H their own sizes, in place of one, moved some onsets by over 200 K, in several functionals alike. Growth counts as the film's where it's near its composition, the precursor doesn't go on depositing with its residues, and no one foreign solid stays favoured, with over one atom a nm² of its foreign elements on the face, through all the doses (in unlimited growth, the precursor's) of the last cycle, or of most of the last ones where they swing. One usually is after some dose, so a real film may be impure. Growth doesn't count as self-limited where a longer dose of the precursor, or of a co-reactant with Al or Zn, was found to raise the deposit steeply, to several layers. All four functionals put every checked deposition from a halide, a carbonyl or RuO4 too far uphill, by about half of its enthalpy's mean size, so a lack of growth, or etching, may be false even where they agree. This model missed our pass mark against published processes (70% of each outcome right, and temperatures within 50 K, better than guessing their median and 75% in order). So did an earlier version, whose cases guided its changes. It ran at its own doses, on flat faces, and is fitted to no case, but wasn't built blind to any. Growth counted, self-limited or not, at any temperature that the paper tried, unless one foreign solid stayed favoured. The figures are rev-vdW-DF2's. Its new cases are too few for a pass. Of 6 processes that grew the metal, it grew it in 3, but all of those are just old cases with one more dose. In 6 that grew an oxide or a nitride, it grew no metal, but nothing else either. For 7 precursors, its temperatures of decomposition were a mean 219 K from the published ones (42% of the absolute temperature; +162 K with its sign), or 120 K (23%; +40 K) if their carbon can become graphite, against 85 K for guessing their median. Many of the published ones are only upper bounds, and one is disputed. On the old cases, which are no test of the changes, it grew the metal in 19 of the 24 that did (RPBE in 4, and rev-vdW-DF2 in 2 if every adsorbate crowds every other), and wrongly in 3 of the 11 that didn't. It was off by 78 K (16%; +58 K) in 18 lowest reported temperatures of growth, against 47 K for guessing, and by 267 K (50%; +255 K) in 8 of decomposition, or 126 K (24%; +37 K) with graphite, against 86 K. Temperatures outside 50 to 650 °C count as those ends, and without graphite 9 of the 15 precursors didn't decompose below 650 °C. Most of the processes that grew the metal burn the ligands of Ru, Rh or Ir, and none confirms the model's growth from a chloride, or of a silicide or an aluminide. The model also missed our pass mark on published processes for Co, Cu, Ni, Pt, W and four nitrides, with no silicide or aluminide among them. They were listed beforehand, but the model was then changed after runs on closely related cycles, and a few weren't calculated. In rev-vdW-DF2 it grew the metal in 13 of 15 that did (7 if every adsorbate crowds every other, and 4 in RPBE), though two of those were only a Cu precursor's own decomposition. The count stayed at 13 until more of nitrogen's steps were added, which made it 14, but that came after these results had been seen, so the gain is no test. It grew the metal in just 2 of 12 more that had been set aside as poorer tests. It grew a conducting nitride in 2 of 10 that did, and only from 450 °C. Of 28 that gave an oxide, another nitride or nothing, it wrongly grew the conductor in 11 (4 with that crowding), and nothing in 14. With O₂ or O₃ as the only co-reactant, all 12 processes of Co, Cu, Ni and W really gave oxides, but it gave the metal in 7. It was off by a mean 122 K (23% of the absolute temperature; +89 K with its sign) in 11 lowest reported temperatures of growth, most of all on the nitrides, against 79 K for guessing their median. In 11 temperatures of decomposition, many only bounds and none on Cu or Ni, it was off by 264 K (51%; +264 K), or 135 K (26%; +84 K) with graphite, against 66 K. Those figures count as 650 °C the 2 that didn't grow below that, and the 7 that didn't decompose (1 with graphite)."], "members": [{"member": "NiAl(100)", "note": "The precursor's carbon has no sink in the model's main runs, so any that stays shuts the face, and limits the growth by assumption. A lack of deposition by the precursor alone, or a window's upper end, is therefore no sign that it's stable. In the other limit, if its carbon can also become graphite with no barrier, which may be too easy, the precursor alone still stops up to 650 °C in rev-vdW-DF2. Other residues, or fragments that don't reach bare C, can still shut the face, so that is no sign of stability either.", "rev-vdW-DF2": 0.0, "r²SCAN+rVV10": 0.0, "optB88-vdW": 0.0, "RPBE": 0.0}, {"member": "NiAl(110)", "note": "The precursor's carbon has no sink in the model's main runs, so any that stays shuts the face, and limits the growth by assumption. A lack of deposition by the precursor alone, or a window's upper end, is therefore no sign that it's stable. In the other limit, if its carbon can also become graphite with no barrier, which may be too easy, the precursor alone first goes on depositing at 500 °C in rev-vdW-DF2. Only bare C atoms and chains become graphite, so any other fragments can jam the face, and delay that by over 100 K.", "rev-vdW-DF2": 0.0, "r²SCAN+rVV10": 0.0, "optB88-vdW": 0.0, "RPBE": 0.0}, {"member": "Ni₂Al₃(10-11)", "note": "As the precursor lands, a ligand already lets go of much of its hold on the metal, so its binding includes that, and its first barriers aren't those of the whole molecule. Whether a search finds such a form is partly chance, and can make similar precursors' binding differ by over 2 eV. The precursor's carbon has no sink in the model's main runs, so any that stays shuts the face, and limits the growth by assumption. A lack of deposition by the precursor alone, or a window's upper end, is therefore no sign that it's stable. In the other limit, if its carbon can also become graphite with no barrier, which may be too easy, the precursor alone still stops up to 650 °C in rev-vdW-DF2. Other residues, or fragments that don't reach bare C, can still shut the face, so that is no sign of stability either.", "rev-vdW-DF2": 0.0, "r²SCAN+rVV10": 0.0, "optB88-vdW": 0.0, "RPBE": 0.0}], "agreement": {"margin": 25.0, "all methods but RPBE": {"on_each_member's_sign": {"agree": 0, "disagree": 0, "too_close_to_tell": 3}, "on_each_pair's_order": {"agree": 0, "disagree": 0, "too_close_to_tell": 3}}, "all methods": {"on_each_member's_sign": {"agree": 0, "disagree": 0, "too_close_to_tell": 3}, "on_each_pair's_order": {"agree": 0, "disagree": 0, "too_close_to_tell": 3}}, "r²SCAN+rVV10 against rev-vdW-DF2": {"on_each_member's_sign": {"agree": 0, "disagree": 0, "too_close_to_tell": 3}, "on_each_pair's_order": {"agree": 0, "disagree": 0, "too_close_to_tell": 3}, "mean_difference": 0.0, "mean_absolute_difference_as_percent_of_the_mean_size": null, "mean_absolute_difference_in_changes_between_members_as_percent_of_their_mean_size": null}, "optB88-vdW against rev-vdW-DF2": {"on_each_member's_sign": {"agree": 0, "disagree": 0, "too_close_to_tell": 3}, "on_each_pair's_order": {"agree": 0, "disagree": 0, "too_close_to_tell": 3}, "mean_difference": 0.0, "mean_absolute_difference_as_percent_of_the_mean_size": null, "mean_absolute_difference_in_changes_between_members_as_percent_of_their_mean_size": null}, "RPBE against rev-vdW-DF2": {"on_each_member's_sign": {"agree": 0, "disagree": 0, "too_close_to_tell": 3}, "on_each_pair's_order": {"agree": 0, "disagree": 0, "too_close_to_tell": 3}, "mean_difference": 0.0, "mean_absolute_difference_as_percent_of_the_mean_size": null, "mean_absolute_difference_in_changes_between_members_as_percent_of_their_mean_size": null}}}]}